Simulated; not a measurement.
{"subject": "Segregation of S to the Σ3 (112)[1-10] symmetric tilt boundary of Mo (bcc)", "series": ["Guests at the Σ3 (112)[1-10] symmetric tilt boundary of Mo (bcc), in which the guest changes", "S at the grain boundaries of Mo (bcc), in which the boundary changes", "S at the Σ3 (112)[1-10] symmetric tilt boundary of bcc metals, in which the host changes"], "method": "Plane-wave PAW r²SCAN, at a cutoff of 450 eV, with no spin–orbit coupling, zero-point energy or entropy. The periodic cell has 120 sites and one guest for every 0.73 nm² of the boundary, 8.9 Å from its images. Its size is fixed, and its second boundary, whose atoms are held, is 12.9 Å away. The learned potential PET-MAD proposed forms at the boundary from 42 starts. r²SCAN relaxed 5 of those forms, mostly the likeliest to be lowest. The perfect crystal, in a cell of 128 sites, was searched likewise. The starts had the guest both on sites and in holes, and an atom that it replaces goes to the perfect crystal. A guest beside a vacancy wasn't tried, and a large one may lie lower there. Relaxations ran to 0.015 eV/Å, looser than the program's default, on 6 k-points with a Gaussian smearing of 0.25 eV. Each energy is a single point on 30 k-points, at a smearing of 0.15 eV, with a search for lower electronic states, extrapolated to no smearing. In those the program solves a few k-points and interpolates to the rest, which isn't its default, and the search's trials take a coarser mesh. The other cells' meshes are about as dense. The other methods are such single points on r²SCAN's lowest structures, scaled to their own volume of Mo: PBEsol (300 eV, lengths × 0.9932) and RPBE (300 eV, lengths × 1.008). Neighbours are an element's atoms up to 1.25 times as far as its nearest. A segregation energy is a form's energy less that of the guest's lowest form in the perfect crystal, so a negative one means that the boundary binds it. Whether the guest would dissolve or precipitate isn't tested.", "known_errors": "In our tests on 14 cases in metals, twice the area moved the lowest segregation energy by 0.04 eV on average (6% of the mean size, and at most 0.20 eV), and the change in the work of separation by 0.05 eV on average (5% of the mean size, and at most 0.39 eV). Harder searches on other potentials found a form over 0.05 eV lower, in the bulk or at the boundary, in none of 40 random cases, and on the faces in 1 of 40.", "lab_check": "This sort missed its lab check, of segregation energies in metals. Differences between guests' enthalpies in one metal were off by 0.43 eV, or 139% of their measured size. The median of three of our higher-energy boundaries stood for a polycrystal. Ours is the lowest site's energy at 0 K, while a measurement is made hot, and averages over many sites.", "clean_boundary": {"method": "r²SCAN", "crystal": "bcc", "sigma": 3, "disorientation_deg": 60.0, "energy_J_m2": 0.627, "excess_volume_A": 0.07, "work_of_separation_J_m2": 5.64, "roomiest_hole_radius_A": 1.95, "roomiest_hole_radius_in_the_bulk_A": 1.76, "repeat_in_coincidence_cells": 1, "found_by": "A search of 3,682 trials on interatomic potentials, ranked by the learned PET-MAD, varied the grains' slide, the boundary's number of atoms and its repeat, at the crystal's composition. r²SCAN relaxed the lowest candidates, and this is the lowest of those that ended soundly, or the simplest that ties with it."}, "in_the_perfect_crystal": [{"form": "in place of Mo", "r²SCAN": {"site_without_the_guest": {"neighbours": "14 Mo at a mean 2.91 Å", "Voronoi_volume_A3": 15.6}, "guest_to_neighbours_A": {"Mo": [2.56, 2.56, 2.59, 2.6, 2.84, 2.85, 2.88, 2.89, 2.96, 3.16, 3.19]}, "guest_Voronoi_volume_A3": 15.5, "largest_move_of_the_host_A": 0.04, "guest_Bader_charge_e": -1.05}}], "at_the_boundary": [{"form": "in place of Mo, 1.4 Å from the plane", "such_places_per_nm2": 16.45, "r²SCAN": {"site_without_the_guest": {"neighbours": "13 Mo at a mean 2.89 Å", "Voronoi_volume_A3": 15.9}, "guest_to_neighbours_A": {"Mo": [2.55, 2.55, 2.56, 2.58, 2.71, 2.85, 2.86, 2.89, 2.98, 3.17]}, "guest_Voronoi_volume_A3": 15.3, "largest_move_of_the_host_A": 0.16, "guest_Bader_charge_e": -1.08, "segregation_energy_eV": -0.66}}, {"form": "in place of Mo, on the plane (the roomiest site)", "such_places_per_nm2": 8.22, "r²SCAN": {"site_without_the_guest": {"neighbours": "14 Mo at a mean 2.94 Å", "Voronoi_volume_A3": 16.2}, "guest_to_neighbours_A": {"Mo": [2.57, 2.67, 2.7, 2.7, 2.71, 2.74, 2.74, 2.81, 3.15, 3.2]}, "guest_Voronoi_volume_A3": 15.7, "largest_move_of_the_host_A": 0.11, "guest_Bader_charge_e": -1.06, "segregation_energy_eV": -0.26}}, {"form": "in place of Mo, 2.6 Å from the plane (the tightest site)", "such_places_per_nm2": 16.45, "r²SCAN": {"site_without_the_guest": {"neighbours": "14 Mo at a mean 2.91 Å", "Voronoi_volume_A3": 15.6}, "guest_off_that_site_A": 0.32, "guest_to_neighbours_A": {"Mo": [2.49, 2.49, 2.5, 2.59, 2.86, 2.93, 2.95, 3.0, 3.0]}, "guest_Voronoi_volume_A3": 15.5, "largest_move_of_the_host_A": 0.12, "guest_Bader_charge_e": -1.05, "segregation_energy_eV": -0.13}}, {"form": "interstitial, on the plane", "such_places_per_nm2": 16.45, "r²SCAN": {"nearest_site_of_the_clean_cell_A": 1.64, "guest_to_neighbours_A": {"Mo": [2.19, 2.22, 2.22, 2.34, 2.34, 2.5]}, "guest_Voronoi_volume_A3": 11.7, "largest_move_of_the_host_A": 0.55, "guest_Bader_charge_e": -1.28, "segregation_energy_eV": 0.26}}, {"form": "interstitial, 1.8 Å from the plane", "such_places_per_nm2": 32.9, "r²SCAN": {"nearest_site_of_the_clean_cell_A": 1.21, "guest_to_neighbours_A": {"Mo": [2.2, 2.24, 2.25, 2.32, 2.34, 2.46]}, "guest_Voronoi_volume_A3": 12.4, "largest_move_of_the_host_A": 1.1, "guest_Bader_charge_e": -1.21, "segregation_energy_eV": 1.3}}], "lowest_form": {"segregation_energy_eV": {"r²SCAN": -0.66, "PBEsol": -0.53, "RPBE": -0.54}, "agreement": "The methods agree on the sign. In r²SCAN, PBEsol and RPBE the boundary binds the guest. They span 0.13 eV, or 20% of the largest."}, "cohesion": {"method": "The cell is parted at the weakest cut that was found for the clean boundary (others may be as weak) by 13 Å of vacuum, with a dipole correction, and relaxed. The change in the work of separation is the guest's energy on the faces less that in its lowest form at the boundary (Rice and Wang's measure), so a positive one strengthens it and a negative one embrittles it. This is ideal brittle parting, with no plasticity, and it matters only as far as the guest gathers there. r²SCAN relaxed 5 of the potential's forms on the faces.", "lab_check": "This sort passed its lab check, of the sign of a guest's effect on cohesion in metals. Most of those measurements are loose, and the size of the change is unchecked.", "with_the_guest_in_its_lowest_form_on_or_just_under_either_face": {"form": "added, 1.0 Å beyond the outermost plane of a face", "r²SCAN": {"guest_to_neighbours_A": {"Mo": [2.5, 2.5, 2.54, 2.56]}, "largest_move_of_the_host_A": 0.06, "guest_Bader_charge_e": -0.98, "change_in_work_function_eV": 0.12, "segregation_energy_eV": -4.38}, "change_in_work_of_separation_eV_per_guest": {"r²SCAN": -3.71, "PBEsol": -3.33, "RPBE": -3.49}, "at_this_coverage": {"r²SCAN": {"J_m2": -0.81, "percent_of_the_clean_work": -14.4}}, "agreement": "The methods agree on the sign. In r²SCAN, PBEsol and RPBE it lowers the work of separation of the boundary. They span 0.38 eV, or 10% of the largest."}, "with_the_guest_left_where_that_cut_finds_it": {"form": "in place of Mo, in the outermost plane of a face", "r²SCAN": {"site_without_the_guest": {"neighbours": "8 Mo at a mean 2.80 Å"}, "guest_to_neighbours_A": {"Mo": [2.52, 2.63, 2.63, 2.68, 2.69, 3.04, 3.05, 3.14]}, "largest_move_of_the_host_A": 0.13, "guest_Bader_charge_e": -1.06, "change_in_work_function_eV": -0.04, "segregation_energy_eV": -3.82}, "change_in_work_of_separation_eV_per_guest": {"r²SCAN": -3.16, "PBEsol": -2.87, "RPBE": -2.92}, "at_this_coverage": {"r²SCAN": {"J_m2": -0.69, "percent_of_the_clean_work": -12.3}}, "agreement": "The methods agree on the sign. In r²SCAN, PBEsol and RPBE it lowers the work of this parting, which isn't the easiest. They span 0.29 eV, or 9% of the largest."}}, "structure": {"about": "The lowest form at the boundary, relaxed in r²SCAN, in Å, from the guest outwards. The boundary is normal to z.", "cell": [[8.912, 0.0, 0.0], [4.456, 8.186, 0.0], [0.0, 0.0, 25.87]], "atoms": "S 0.00 0.00 0.00; Mo -0.01 -1.01 -2.34; Mo -0.02 2.54 0.15; Mo 2.19 0.77 -1.07; Mo -2.22 0.77 -1.07; Mo -0.02 -0.07 2.71; Mo -0.02 -2.85 0.13; Mo 2.21 -1.03 1.50; Mo -2.25 -1.03 1.50; Mo -0.01 1.74 -2.42; Mo 2.23 -1.98 -1.09; Mo -2.25 -1.98 -1.08; Mo 2.28 1.72 1.53; Mo -2.32 1.72 1.53; Mo -0.02 2.67 2.85; Mo -0.02 -2.83 2.87; Mo 2.22 -0.11 -3.65; Mo 2.21 3.50 -1.09; Mo -2.24 -0.11 -3.65; Mo -2.23 3.50 -1.09; Mo -0.01 -3.75 -2.39; Mo -4.47 -0.13 0.15; Mo 2.21 -3.75 1.51; Mo -2.25 -3.75 1.51; Mo 2.20 0.81 4.11; Mo -2.24 0.81 4.11; Mo 2.22 2.62 -3.66; Mo -0.01 0.79 -4.96; Mo 2.20 -1.91 4.10; Mo -2.24 2.62 -3.66; Mo -2.24 -1.91 4.10; Mo 2.21 -2.84 -3.66; Mo -2.23 -2.84 -3.66; Mo -4.47 -1.01 -2.38; Mo 4.44 2.65 0.13; Mo -4.48 -0.11 2.86; Mo -4.47 -2.87 0.16; Mo -0.01 -1.93 -4.96; Mo 4.45 1.71 -2.38; Mo -0.02 -0.99 5.36; Mo -0.02 1.72 5.36; Mo 2.20 3.55 4.12; Mo -2.24 3.55 4.12; Mo 4.44 2.62 2.85; Mo -4.48 -2.79 2.86; Mo -0.01 3.53 -4.94; Mo -4.47 -3.73 -2.37; Mo -0.02 -3.73 5.40; Mo 4.44 0.79 -4.95; Mo 2.22 -1.03 -6.24; Mo -2.24 -1.03 -6.24; Mo 2.22 1.70 -6.24; Mo -2.24 1.70 -6.24; Mo -4.47 -1.93 -4.95; Mo 2.21 -0.09 6.67; Mo -2.24 -0.09 6.67; Mo -4.47 -0.99 5.39; Mo 4.44 1.73 5.39; Mo 2.21 2.64 6.68; Mo -2.24 2.64 6.68; Mo -0.01 -0.12 -7.52; Mo 4.45 3.52 -4.95; Mo 2.21 -2.81 6.68; Mo -2.24 -2.82 6.68; Mo 2.22 -3.75 -6.24; Mo -2.24 -3.75 -6.24; Mo -4.47 -3.72 5.40; Mo -0.01 2.61 -7.52; Mo -0.01 0.81 7.96; Mo -0.01 -2.85 -7.53; Mo -0.01 -1.92 7.96; Mo -0.01 3.54 7.96; Mo -4.47 -0.12 -7.52; Mo 4.45 2.61 -7.52; Mo 2.22 0.81 -8.81; Mo -2.24 0.81 -8.81; Mo 4.44 0.81 7.97; Mo -4.47 -2.85 -7.52; Mo 2.22 -1.92 -8.81; Mo -2.24 -1.92 -8.81; Mo -4.47 -1.92 7.97; Mo 2.21 -1.01 9.26; Mo -2.24 -1.01 9.26; Mo 2.21 1.72 9.26; Mo -2.24 1.72 9.26; Mo 2.22 3.53 -8.81; Mo -2.24 3.53 -8.81; Mo 4.44 3.54 7.96; Mo -0.01 -1.02 -10.07; Mo -0.01 1.71 -10.07; Mo 2.22 -3.74 9.26; Mo -2.24 -3.74 9.26; Mo -0.01 -0.11 10.54; Mo -0.01 -3.75 -10.07; Mo -0.01 2.62 10.54; Mo -0.01 -2.84 10.54; Mo -4.46 -1.02 -10.07; Mo 4.45 1.71 -10.07; Mo -4.47 -0.11 10.54; Mo -4.46 -3.75 -10.07; Mo 2.22 -0.10 -11.43; Mo -2.24 -0.10 -11.43; Mo 4.44 2.62 10.54; Mo -4.47 -2.84 10.54; Mo 2.22 2.63 -11.43; Mo -2.24 2.63 -11.43; Mo 2.22 -2.82 -11.43; Mo -2.24 -2.82 -11.43; Mo 2.22 0.81 11.83; Mo -2.24 0.81 11.83; Mo 2.22 -1.92 11.83; Mo -2.24 -1.92 11.83; Mo 2.22 3.54 11.83; Mo -2.24 3.54 11.83; Mo -0.01 -1.02 -12.79; Mo -0.01 1.71 -12.79; Mo -0.01 -3.75 -12.79; Mo -4.46 -1.02 -12.79; Mo 4.45 1.71 -12.79; Mo -4.46 -3.75 -12.79"}, "run_times": ["relaxations with the learned potential PET-MAD, which propose the guest's sites, 3 runs (120 to 128 atoms): 98 to 183 s each on 16 vCPUs (AMD EPYC, Intel Xeon).", "r²SCAN relaxation, 14 runs (120 to 129 atoms): 177 to 864 s each on 8 vCPUs (AMD EPYC).", "r²SCAN single point, with a search for lower electronic states, in the DFT code, 2 runs (120 to 128 atoms): 340 to 486 s each on 16 vCPUs (AMD EPYC).", "r²SCAN single point, with a search for lower electronic states, in the DFT code, 8 runs (120 to 128 atoms): 34 to 84 s each on one H200.", "PBEsol stresses of the perfect crystal, for its lattice, in the DFT code (1 atoms): 5 s on 16 vCPUs (AMD EPYC).", "PBEsol single point, with a search for lower electronic states, in the DFT code, 4 runs (120 to 128 atoms): 23 to 33 s each on one H200.", "PBEsol single point, with a search for lower electronic states, in the DFT code, 2 runs (120 to 128 atoms): 144 to 208 s each on 16 vCPUs (AMD EPYC).", "RPBE stresses of the perfect crystal, for its lattice, in the DFT code (1 atoms): 4 s on 16 vCPUs (AMD EPYC).", "RPBE single point, with a search for lower electronic states, in the DFT code, 4 runs (120 to 128 atoms): 16 to 29 s each on one H200.", "RPBE single point, with a search for lower electronic states, in the DFT code, 2 runs (120 to 128 atoms): 100 to 302 s each on 16 vCPUs (AMD EPYC).", "r²SCAN single point, with a search for lower electronic states, in the DFT code (120 atoms): 49 s on one H100.", "r²SCAN relaxation, in which at least one calculation stopped for want of memory, 7 runs: 344 to 1,238 s each on 8 vCPUs (AMD EPYC).", "r²SCAN relaxation (120 atoms): 177 s on 16 vCPUs (AMD EPYC).", "r²SCAN relaxation, 5 runs (120 to 121 atoms): 15 to 18 s each on one H200.", "r²SCAN relaxation (121 atoms): 16 s on one H100.", "PBEsol single point, with a search for lower electronic states, in the DFT code (121 atoms): 28 s on one H100.", "RPBE single point, with a search for lower electronic states, in the DFT code (120 atoms): 30 s on one H100."]}